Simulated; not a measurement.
{"subject": "Segregation of Ta to the Σ13 (431)[-111] symmetric tilt boundary of Mo (bcc)", "series": ["Guests at the Σ13 (431)[-111] symmetric tilt boundary of Mo (bcc), in which the guest changes", "Ta at the grain boundaries of Mo (bcc), in which the boundary changes", "Ta at the Σ13 (431)[-111] symmetric tilt boundary of bcc metals, in which the host changes"], "method": "Plane-wave PAW r²SCAN, at a cutoff of 450 eV, with no spin–orbit coupling, zero-point energy or entropy. The periodic cell has 160 sites and one guest for every 1.01 nm² of the boundary, 10.3 Å from its images. Its size is fixed, and its second boundary, whose atoms are held, is 12.6 Å away. The learned potential PET-MAD proposed forms at the boundary from 21 starts. r²SCAN relaxed 6 of those forms, mostly the likeliest to be lowest. The perfect crystal, in a cell of 128 sites, was searched likewise. The starts had the guest both on sites and in holes, and an atom that it replaces goes to the perfect crystal. A guest beside a vacancy wasn't tried, and a large one may lie lower there. Relaxations ran to 0.015 eV/Å, looser than the program's default, on 4 k-points with a Gaussian smearing of 0.25 eV. Each energy is a single point on 24 k-points, at a smearing of 0.15 eV, with a search for lower electronic states, extrapolated to no smearing. In those the program solves a few k-points and interpolates to the rest, which isn't its default, and the search's trials take a coarser mesh. The other cells' meshes are about as dense. The other methods are such single points on r²SCAN's lowest structures, scaled to their own volume of Mo: PBEsol (300 eV, lengths × 0.9932) and RPBE (300 eV, lengths × 1.008). Neighbours are an element's atoms up to 1.25 times as far as its nearest. A segregation energy is a form's energy less that of the guest's lowest form in the perfect crystal, so a negative one means that the boundary binds it. Whether the guest would dissolve or precipitate isn't tested.", "known_errors": "In our tests on 14 cases in metals, twice the area moved the lowest segregation energy by 0.04 eV on average (6% of the mean size, and at most 0.20 eV), and the change in the work of separation by 0.05 eV on average (5% of the mean size, and at most 0.39 eV). Harder searches on other potentials found a form over 0.05 eV lower, in the bulk or at the boundary, in none of 40 random cases, and on the faces in 1 of 40.", "lab_check": "This sort missed its lab check, of segregation energies in metals. Differences between guests' enthalpies in one metal were off by 0.43 eV, or 139% of their measured size. The median of three of our higher-energy boundaries stood for a polycrystal. Ours is the lowest site's energy at 0 K, while a measurement is made hot, and averages over many sites.", "clean_boundary": {"method": "r²SCAN", "crystal": "bcc", "sigma": 13, "disorientation_deg": 27.8, "energy_J_m2": 1.931, "excess_volume_A": 0.25, "work_of_separation_J_m2": 4.53, "roomiest_hole_radius_A": 2.06, "roomiest_hole_radius_in_the_bulk_A": 1.76, "repeat_in_coincidence_cells": 1, "found_by": "A search of 2,399 trials on interatomic potentials, ranked by the learned PET-MAD, varied the grains' slide, the boundary's number of atoms and its repeat, at the crystal's composition. r²SCAN relaxed the lowest candidates, and this is the lowest of those that ended soundly, or the simplest that ties with it."}, "in_the_perfect_crystal": [{"form": "in place of Mo", "r²SCAN": {"site_without_the_guest": {"neighbours": "14 Mo at a mean 2.91 Å", "Voronoi_volume_A3": 15.6}, "guest_to_neighbours_A": {"Mo": [2.75, 2.75, 2.75, 2.75, 2.75, 2.75, 2.75, 2.75, 3.15, 3.15, 3.15, 3.15, 3.15, 3.15]}, "guest_Voronoi_volume_A3": 15.9, "largest_move_of_the_host_A": 0.02, "guest_Bader_charge_e": 0.61}}], "at_the_boundary": [{"form": "in place of Mo, 0.9 Å from the plane (the roomiest site)", "such_places_per_nm2": 7.9, "r²SCAN": {"site_without_the_guest": {"neighbours": "12 Mo at a mean 2.95 Å", "Voronoi_volume_A3": 17.7}, "guest_to_neighbours_A": {"Mo": [2.73, 2.75, 2.77, 2.88, 2.9, 2.91, 2.96, 2.96, 3.19, 3.2, 3.26, 3.29, 3.39, 3.41]}, "guest_Voronoi_volume_A3": 18.2, "largest_move_of_the_host_A": 0.08, "guest_Bader_charge_e": 0.72, "segregation_energy_eV": -0.21}}, {"form": "in place of Mo, 3.5 Å from the plane", "such_places_per_nm2": 7.9, "r²SCAN": {"site_without_the_guest": {"neighbours": "14 Mo at a mean 2.92 Å", "Voronoi_volume_A3": 15.9}, "guest_to_neighbours_A": {"Mo": [2.69, 2.75, 2.75, 2.77, 2.77, 2.79, 2.79, 2.85, 3.09, 3.14, 3.16, 3.17, 3.2, 3.22]}, "guest_Voronoi_volume_A3": 16.2, "largest_move_of_the_host_A": 0.06, "guest_Bader_charge_e": 0.62, "segregation_energy_eV": 0.07}}, {"form": "in place of Mo, 2.9 Å from the plane", "such_places_per_nm2": 7.9, "r²SCAN": {"site_without_the_guest": {"neighbours": "14 Mo at a mean 2.90 Å", "Voronoi_volume_A3": 15.5}, "guest_to_neighbours_A": {"Mo": [2.69, 2.71, 2.72, 2.75, 2.75, 2.75, 2.79, 2.82, 3.01, 3.12, 3.14, 3.17, 3.19, 3.19]}, "guest_Voronoi_volume_A3": 15.8, "largest_move_of_the_host_A": 0.04, "guest_Bader_charge_e": 0.62, "segregation_energy_eV": 0.11}}, {"form": "in place of Mo, 1.7 Å from the plane", "such_places_per_nm2": 7.9, "r²SCAN": {"site_without_the_guest": {"neighbours": "9 Mo at a mean 2.78 Å", "Voronoi_volume_A3": 16.4}, "guest_to_neighbours_A": {"Mo": [2.54, 2.69, 2.73, 2.74, 2.76, 2.8, 2.86, 3.01, 3.11, 3.12]}, "guest_Voronoi_volume_A3": 16.7, "largest_move_of_the_host_A": 0.07, "guest_Bader_charge_e": 0.58, "segregation_energy_eV": 0.21}}, {"form": "in place of Mo, 2.3 Å from the plane", "such_places_per_nm2": 7.9, "r²SCAN": {"site_without_the_guest": {"neighbours": "11 Mo at a mean 2.84 Å", "Voronoi_volume_A3": 16.2}, "guest_to_neighbours_A": {"Mo": [2.58, 2.73, 2.73, 2.75, 2.75, 2.77, 2.8, 3.01, 3.08, 3.16, 3.16, 3.2]}, "guest_Voronoi_volume_A3": 16.6, "largest_move_of_the_host_A": 0.09, "guest_Bader_charge_e": 0.59, "segregation_energy_eV": 0.22}}, {"form": "in place of Mo, 0.6 Å from the plane (the tightest site)", "such_places_per_nm2": 7.9, "r²SCAN": {"site_without_the_guest": {"neighbours": "10 Mo at a mean 2.78 Å", "Voronoi_volume_A3": 15.5}, "guest_to_neighbours_A": {"Mo": [2.53, 2.58, 2.71, 2.73, 2.75, 2.75, 2.88, 3.0, 3.03, 3.1, 3.14]}, "guest_Voronoi_volume_A3": 16.0, "largest_move_of_the_host_A": 0.08, "guest_Bader_charge_e": 0.38, "segregation_energy_eV": 0.48}}], "lowest_form": {"segregation_energy_eV": {"r²SCAN": -0.21, "PBEsol": -0.21, "RPBE": -0.2}, "agreement": "The methods agree on the sign. In r²SCAN, PBEsol and RPBE the boundary binds the guest. They span 0.01 eV, or 5% of the largest."}, "cohesion": {"method": "The cell is parted at the weakest cut that was found for the clean boundary (others may be as weak) by 13 Å of vacuum, with a dipole correction, and relaxed. The change in the work of separation is the guest's energy on the faces less that in its lowest form at the boundary (Rice and Wang's measure), so a positive one strengthens it and a negative one embrittles it. This is ideal brittle parting, with no plasticity, and it matters only as far as the guest gathers there. r²SCAN relaxed 4 of the potential's forms on the faces.", "lab_check": "This sort passed its lab check, of the sign of a guest's effect on cohesion in metals. Most of those measurements are loose, and the size of the change is unchecked.", "with_the_guest_in_its_lowest_form_on_or_just_under_either_face": {"form": "in place of Mo, 2.3 Å beneath the outermost plane of a face", "r²SCAN": {"site_without_the_guest": {"neighbours": "10 Mo at a mean 2.77 Å", "Voronoi_volume_A3": 15.1}, "guest_to_neighbours_A": {"Mo": [2.6, 2.72, 2.74, 2.75, 2.75, 2.75, 2.76, 2.78, 3.0, 3.06, 3.15, 3.15, 3.16, 3.17]}, "guest_Voronoi_volume_A3": 15.5, "largest_move_of_the_host_A": 0.1, "guest_Bader_charge_e": 0.71, "change_in_work_function_eV": 0.02, "segregation_energy_eV": 0.02}, "change_in_work_of_separation_eV_per_guest": {"r²SCAN": 0.23, "PBEsol": 0.23, "RPBE": 0.23}, "at_this_coverage": {"r²SCAN": {"J_m2": 0.04, "percent_of_the_clean_work": 0.8}}, "agreement": "The methods agree on the sign. In r²SCAN, PBEsol and RPBE it raises the work of separation of the boundary. They span 0.00 eV, or 0% of the largest."}, "with_the_guest_left_where_that_cut_finds_it": {"form": "in place of Mo, 0.4 Å beneath the outermost plane of a face, though open to the vacuum", "r²SCAN": {"site_without_the_guest": {"neighbours": "10 Mo at a mean 2.85 Å"}, "guest_to_neighbours_A": {"Mo": [2.69, 2.7, 2.76, 2.76, 2.76, 2.77, 3.08, 3.11, 3.12, 3.14]}, "largest_move_of_the_host_A": 0.08, "guest_Bader_charge_e": 0.47, "change_in_work_function_eV": 0.01, "segregation_energy_eV": 0.03}, "change_in_work_of_separation_eV_per_guest": {"r²SCAN": 0.23, "PBEsol": 0.2, "RPBE": 0.23}, "at_this_coverage": {"r²SCAN": {"J_m2": 0.04, "percent_of_the_clean_work": 0.8}}, "agreement": "The methods agree on the sign. In r²SCAN, PBEsol and RPBE it raises the work of this parting, which isn't the easiest. They span 0.03 eV, or 13% of the largest."}}, "structure": {"about": "The lowest form at the boundary, relaxed in r²SCAN, in Å, from the guest outwards. The boundary is normal to z.", "cell": [[10.915, 0.0, 0.0], [-4.548, 9.276, 0.0], [0.0, 0.0, 25.211]], "atoms": "Ta 0.00 0.00 0.00; Mo -0.82 2.60 0.17; Mo 2.75 -0.01 -0.09; Mo -2.77 -0.01 -0.08; Mo 0.92 1.68 -2.15; Mo -1.29 -2.17 1.42; Mo 0.78 -2.64 -0.94; Mo -0.97 -0.79 -2.68; Mo 1.45 -2.17 1.40; Mo -0.49 -0.45 3.12; Mo 1.92 2.55 0.16; Mo -1.81 1.67 -2.14; Mo 1.76 -0.78 -2.67; Mo 1.22 1.96 2.48; Mo -1.95 -2.63 -0.93; Mo -1.50 1.96 2.48; Mo 2.23 -0.45 3.09; Mo -3.54 2.54 0.17; Mo 3.51 -2.64 -0.94; Mo -3.21 -0.45 3.11; Mo 0.00 4.23 -1.56; Mo 3.64 1.68 -2.16; Mo -3.69 -0.78 -2.68; Mo -0.01 0.98 -4.59; Mo -0.03 -3.29 -3.38; Mo -4.01 -2.14 1.41; Mo 0.44 -3.00 3.74; Mo 4.18 -2.15 1.40; Mo 0.41 4.60 1.71; Mo 3.95 1.96 2.49; Mo 0.40 1.32 4.94; Mo 2.73 4.23 -1.55; Mo -2.75 4.23 -1.56; Mo -4.23 1.96 2.49; Mo 4.50 -0.78 -2.68; Mo -4.55 1.67 -2.16; Mo -2.30 -3.00 3.74; Mo -0.94 3.48 -3.99; Mo 2.72 0.98 -4.59; Mo 2.70 -3.28 -3.38; Mo -2.33 4.60 1.71; Mo 5.43 -0.02 -0.11; Mo -2.74 0.98 -4.59; Mo -2.76 -3.29 -3.38; Mo 0.87 -1.51 -5.19; Mo 1.79 3.48 -3.99; Mo -2.32 1.32 4.94; Mo -1.86 -1.51 -5.18; Mo -0.52 3.82 4.24; Mo 3.16 -2.99 3.74; Mo 3.12 4.59 1.71; Mo 1.32 -1.18 5.56; Mo -1.41 -1.18 5.56; Mo 4.97 -0.44 3.11; Mo 3.13 1.32 4.94; Mo 2.20 3.82 4.25; Mo -3.66 3.48 -3.99; Mo 3.59 -1.51 -5.19; Mo -3.25 3.82 4.25; Mo -6.25 2.53 0.17; Mo 6.24 -2.64 -0.94; Mo 4.05 -1.18 5.56; Mo -4.14 -1.18 5.56; Mo -5.06 4.57 1.71; Mo 0.86 2.76 -6.45; Mo -5.47 4.23 -1.55; Mo -4.59 -1.51 -5.19; Mo -0.95 0.26 -7.05; Mo -0.93 -4.02 -5.86; Mo -5.05 1.32 4.94; Mo 5.43 -3.29 -3.38; Mo -0.48 -3.68 6.16; Mo -5.47 0.98 -4.59; Mo -1.87 2.76 -6.45; Mo 1.78 0.26 -7.05; Mo 1.80 -4.02 -5.86; Mo -0.49 0.60 7.42; Mo 2.25 -3.68 6.16; Mo 1.31 3.10 6.75; Mo -1.42 3.10 6.75; Mo 5.89 -2.99 3.73; Mo 2.24 0.60 7.42; Mo -3.21 -3.69 6.16; Mo 3.59 2.76 -6.45; Mo -3.67 0.26 -7.05; Mo -0.04 -2.24 -7.66; Mo -3.22 0.60 7.42; Mo 0.39 -1.89 8.01; Mo -5.98 3.82 4.25; Mo -6.39 3.48 -3.99; Mo 4.51 0.26 -7.05; Mo -4.60 2.77 -6.45; Mo 4.53 -4.02 -5.85; Mo 2.69 -2.25 -7.66; Mo -2.76 -2.25 -7.67; Mo -4.15 3.10 6.75; Mo -2.34 -1.89 8.02; Mo 4.97 -3.68 6.17; Mo 3.12 -1.89 8.01; Mo 4.97 0.60 7.42; Mo -0.07 2.07 -8.88; Mo 2.66 2.07 -8.88; Mo -2.80 2.07 -8.88; Mo 0.41 2.38 9.23; Mo 0.85 -0.48 -9.49; Mo -0.92 4.53 -8.37; Mo 5.42 -2.24 -7.67; Mo 1.80 4.53 -8.37; Mo -1.88 -0.48 -9.49; Mo 1.32 -4.39 8.62; Mo -1.41 -4.39 8.62; Mo -2.31 2.38 9.23; Mo 1.34 -0.12 9.93; Mo -1.38 -0.12 9.93; Mo 3.14 2.38 9.23; Mo 5.85 -1.89 8.01; Mo -6.88 3.10 6.75; Mo 7.26 -4.02 -5.86; Mo 3.58 -0.48 -9.49; Mo -3.65 4.53 -8.37; Mo 4.05 -4.39 8.62; Mo -0.85 -2.89 -10.11; Mo -4.61 -0.48 -9.49; Mo -5.52 2.07 -8.88; Mo 1.88 -2.89 -10.11; Mo 4.07 -0.12 9.93; Mo -4.11 -0.12 9.93; Mo -0.53 -2.58 10.45; Mo -5.04 2.38 9.23; Mo 2.20 -2.58 10.45; Mo -3.58 -2.89 -10.11; Mo -3.26 -2.58 10.45; Mo -1.09 1.21 -11.21; Mo 1.64 1.21 -11.21; Mo -6.38 4.53 -8.37; Mo 4.61 -2.89 -10.11; Mo 0.88 3.75 -10.93; Mo -1.85 3.75 -10.93; Mo 6.77 -4.39 8.62; Mo -0.39 1.75 11.67; Mo 4.93 -2.58 10.45; Mo 1.31 4.15 11.06; Mo -3.81 1.21 -11.21; Mo -1.42 4.15 11.06; Mo 2.33 1.75 11.67; Mo 4.37 1.21 -11.21; Mo 3.61 3.75 -10.93; Mo -3.12 1.75 11.67; Mo -4.58 3.75 -10.93; Mo -4.15 4.15 11.06; Mo 0.42 -0.89 12.49; Mo -2.31 -0.89 12.49; Mo 3.15 -0.89 12.49; Mo 1.19 -3.43 -12.44; Mo -1.54 -3.43 -12.44; Mo -5.85 1.75 11.67; Mo 3.92 -3.43 -12.44; Mo -6.88 4.15 11.06; Mo 5.88 -0.89 12.49; Mo 6.64 -3.43 -12.44"}, "run_times": ["relaxations with the learned potential PET-MAD, which propose the guest's sites, 3 runs (128 to 160 atoms): 120 to 264 s each on 16 vCPUs (AMD EPYC).", "r²SCAN relaxation, 12 runs (128 to 160 atoms): 153 to 1,857 s each on 8 vCPUs (AMD EPYC, Intel Xeon).", "r²SCAN single point, with a search for lower electronic states, in the DFT code, 11 runs (128 to 160 atoms): 340 to 8,128 s each on 16 vCPUs (AMD EPYC, Intel Xeon).", "r²SCAN single point, with a search for lower electronic states, in the DFT code, 2 runs (128 to 160 atoms): 33 to 69 s each on one H200.", "PBEsol stresses of the perfect crystal, for its lattice, in the DFT code (1 atoms): 5 s on 16 vCPUs (AMD EPYC).", "PBEsol single point, with a search for lower electronic states, in the DFT code, 3 runs (128 to 160 atoms): 20 to 32 s each on one H200.", "PBEsol single point, with a search for lower electronic states, in the DFT code, 4 runs (128 to 160 atoms): 144 to 1,557 s each on 16 vCPUs (AMD EPYC, Intel Xeon).", "RPBE stresses of the perfect crystal, for its lattice, in the DFT code (1 atoms): 4 s on 16 vCPUs (AMD EPYC).", "RPBE single point, with a search for lower electronic states, in the DFT code, 3 runs (128 to 160 atoms): 18 to 28 s each on one H200.", "RPBE single point, with a search for lower electronic states, in the DFT code, 4 runs (128 to 160 atoms): 100 to 1,196 s each on 16 vCPUs (AMD EPYC, Intel Xeon).", "r²SCAN relaxation, 6 runs (160 atoms): 354 to 2,019 s each on 16 vCPUs (AMD EPYC, Intel Xeon)."]}